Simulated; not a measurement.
{"reaction": "Ta(CH3O)3Cl2 + CH3OH → Ta(CH3O)4Cl + HCl", "what": "Protolysis in the gas: the CH3O of CH3OH takes the place of Cl on Ta, and that leaves with its H.", "about": "One reaction of two uncharged molecules in the gas. The first is a precursor for atomic layer or chemical vapour deposition, a fragment of one or the product of its earlier exchanges, and the other a co-reactant, etchant, by-product or radical that it may meet. Such reactions run where doses overlap, and are only analogues of those on a surface. The reaction was listed by rule, so the same pair may react faster in another way, and its molecules may never have been made. Each is taken as a monomer, though some, such as BH3 and many of Al's, dimerise. Formulas show which atoms are joined, and no multiple bonds.", "method": {"program": "PySCF 2.15.1, in Gaussian basis sets with density fitting. Elements beyond Kr have scalar-relativistic core potentials, and lighter ones no relativity.", "search": "The learned potential OrbMol-v2 searched each molecule's shapes, conformers and spins. It sought the path from random guesses with the bonds half made, and by drawing the free molecules together, and followed each saddle down on both sides. Isomers of one complex are taken to interconvert freely.", "structures": "The lowest few forms of each molecule and the lowest path's saddles were relaxed in ωB97X-D3(BJ), in def2-TZVP with def2-SVP on C and H. So were that path's intermediates, and the reactants' complex and the deepest one where the potential binds them by over 34 kJ/mol, in one whole spin. That functional also gave the harmonic vibrations (by finite differences), the dipoles, the Mayer bond orders and the Hirshfeld charges, whose free atoms are spherical, spin-restricted Hartree–Fock ones.", "energies": "Single points on those structures in def2-TZVPD, with no counterpoise correction. ωB97M-V is the main method, and each molecule has the spin that is lowest in it. Open shells are unrestricted, and so is a singlet saddle, pair's complex or molecule with a partly filled d shell, where ωB97X-D3(BJ) finds that lower. Those states were tested for stability only in that functional, from which the others start. The d⁰ molecules of Cr, Ru and Os were tested too, unless a doubt says otherwise, but are taken as open shells only where all four functionals prefer that by 8 kJ/mol or more, since exact exchange favours it. Other singlet molecules are restricted and untested. r²SCAN has no exact exchange, and usually puts barriers too low. Spin–orbit coupling is left out, but for the levels of free O, OH and halogen atoms, which are from separate first-order PBE0 runs in our DFT code.", "thermal_terms": "Ideal gases at 1 bar, of rigid rotors with unscaled harmonic vibrations, each in one conformer. The entropy of modes under about 100 cm⁻¹ is damped by Grimme's formula. All the methods share these terms.", "rates": "Transition-state theory from the free reactants over each saddle, with Eckart's tunnelling. That is in series with their meeting, as hard spheres 5 Å across, and with the products' parting, by detailed balance with such a meeting (or for a single product, with its falling apart at kT/h). They're forward rates, in the limit of high pressure, with any complex in a steady state. An error of 10 kJ/mol changes one eightfold at 300 °C. The shared entropies' error can be tenfold too, and isn't in the spread."}, "known_errors": ["Against measurements on small molecules, ωB97M-V missed three of our five marks. Its reaction enthalpies are off by 7 kJ/mol on average (8%) in 27 cases with no transition metal, which passed, and by 20 (24%) in 14 with one, which missed. Its 16 rates of abstraction are off threefold on average, which passed. Its 12 other rates are off twentyfold, and their changes between like cases by 106%, which missed. The worst are its only two of transition metals: Ti(NMe2)4 with NH3 is ten million times too slow, for no known reason, and Fe(CO)4 with H2, which changes spin, 20,000 times too fast. Its 20 activation energies are off by 7 kJ/mol (42%), which missed. In that order CCSD(T), which lacks that Ti case, is off by 6%, 16%, elevenfold, eightfold and 21%. Four more cases have no calculated rate. Nearly all the rates are of silanes and germanes, and none is of Mo, W, Ru, Rh or Ir, nor of an exchange between centres, a silylation, an addition to an oxo or a transfer of O.", "In 47 random cases with a rate, most of them small, a separate search from other random starts gave one over ten times higher in 1 (2%), by 300,000 times, and over ten times lower in 2.", "DFT refines only the potential's lowest saddle for a stage, unless that fails. "], "molecules": {"Ta(CH3O)3Cl2": {"spin": "singlet", "reacting_bonds": ["Ta–Cl 2.42 Å, order 0.85"], "charges_e": ["Ta +0.79"], "dipole_D": 1.98, "symmetry_number": 3}, "CH3OH": {"spin": "singlet", "reacting_bonds": ["H–O 0.96 Å, order 0.98"], "dipole_D": 1.78, "symmetry_number": 1}, "Ta(CH3O)4Cl": {"spin": "singlet", "reacting_bonds": ["Ta–O 1.89 Å, order 1.12"], "charges_e": ["Ta +0.82"], "dipole_D": 2.04, "symmetry_number": 2}, "HCl": {"spin": "singlet", "reacting_bonds": ["H–Cl 1.28 Å, order 0.99"], "dipole_D": 1.26, "symmetry_number": 1}}, "reaction_enthalpy_at_298_K_kJ_mol": {"ωB97M-V": 6.3, "PW6B95-D3(BJ)": 9.2, "PBE0-D3(BJ)": 10.5, "r²SCAN-D4": 4.5, "range": "6.0 kJ/mol, of values near zero", "signs": "agree"}, "of_which_zero_point_kJ_mol": -9.8, "reaction_entropy_at_298_K_J_mol_K": -17.1, "ωB97M-V_reaction_free_energy_at_1_bar_kJ_mol": {"100 °C": 12.9, "200 °C": 14.8, "300 °C": 16.7, "400 °C": 18.4}, "paths": [{"whole_spin": "singlet", "tries": 224, "path": "The lowest found. A lower one may exist.", "stages": [{"imaginary_mode_cm-1": "91i", "enthalpy_over_the_free_reactants_at_298_K_kJ_mol": {"ωB97M-V": -7.9, "PW6B95-D3(BJ)": -2.2, "PBE0-D3(BJ)": -6.0, "r²SCAN-D4": -17.0, "range": "14.8 kJ/mol, 179% of their mean size", "signs": "agree"}, "of_which_zero_point_kJ_mol": -5.1, "entropy_at_298_K_J_mol_K": -166.2, "parting": ["Ta–Cl 2.96 Å, order 0.29", "H–O 1.59 Å, order 0.13"], "forming": ["Ta–O 1.99 Å, order 0.83", "H–Cl 1.35 Å, order 0.80"], "charge_on_the_first_reactants_atoms_e": 0.03, "structure_Å": "Ta 0.00 0.00 0.00; C -1.33 2.09 1.94; H -1.14 2.95 1.28; H -2.41 1.86 1.92; H -1.03 2.35 2.97; O -0.59 0.98 1.50; C 2.92 -0.79 -0.17; H 3.60 0.03 -0.43; H 3.44 -1.48 0.52; H 2.64 -1.33 -1.09; O 1.78 -0.27 0.48; C -0.45 -0.69 -3.04; H 0.17 -1.34 -3.68; H -0.35 0.36 -3.38; H -1.51 -0.99 -3.13; O -0.03 -0.79 -1.71; Cl 0.02 2.09 -1.16; Cl -2.92 -0.12 -0.51; C -0.97 -1.94 2.12; H -1.61 -1.21 2.64; H -1.40 -2.95 2.23; H 0.03 -1.92 2.59; O -0.87 -1.63 0.74; H -2.25 -1.12 0.11"}], "lowest_complexes_found": [{"what": "the reactants' complex", "enthalpy_over_the_free_reactants_at_298_K_kJ_mol": {"ωB97M-V": -78.9, "PW6B95-D3(BJ)": -72.0, "PBE0-D3(BJ)": -70.3, "r²SCAN-D4": -75.4, "range": "8.6 kJ/mol, 12% of their mean size", "signs": "agree"}, "entropy_at_298_K_J_mol_K": -154.5, "parting": ["Ta–Cl 2.43 Å, order 0.87", "H–O 0.97 Å, order 0.92"], "forming": ["Ta–O 2.28 Å, order 0.36", "H–Cl 2.44 Å, order 0.04"], "charge_on_the_first_reactants_atoms_e": -0.21}]}], "rates": {"°C": [100, 200, 300, 400], "log10_rate_constant_cm3_per_molecule_and_s": {"ωB97M-V": [-14.1, -14.2, -14.2, -14.2], "PW6B95-D3(BJ)": [-14.9, -14.8, -14.7, -14.7], "PBE0-D3(BJ)": [-14.3, -14.4, -14.4, -14.4], "r²SCAN-D4": [-12.8, -13.2, -13.4, -13.5], "range": [2.1, 1.6, 1.3, 1.2]}, "ωB97M-V_log10_chance_per_collision": [-4.7, -4.8, -4.9, -5.0], "ωB97M-V_limited_at_300_°C_by": "a saddle", "ωB97M-V_tunnelling_factor_at_the_highest_saddle": [1.0, 1.0, 1.0, 1.0]}, "doubts": ["Some of these results are doubtful; see the notes after them."], "notes_on_the_results": {"doubts": ["Its highest saddle lies below the free reactants in electronic energy, where transition-state theory overstates the rate. No barrier was sought on the way into the complex before it."]}, "run_times": ["search over shapes, conformers and spins, with the learned potential OrbMol-v2, 4 runs (2 to 22 atoms): 10 to 108 s each on 4 vCPUs (AMD EPYC).", "ωB97X-D3(BJ) relaxations and vibrations, and single points in four functionals, in PySCF, 2 runs (18 to 22 atoms): 1,996 to 2,397 s each on 16 vCPUs (AMD EPYC, Intel Xeon).", "ωB97X-D3(BJ) relaxations and vibrations, and single points in four functionals, in PySCF, 2 runs (2 to 6 atoms): 8 to 31 s each on 4 vCPUs (AMD EPYC).", "search for a reaction's path, with the learned potential OrbMol-v2, 2 runs (24 atoms): 934 to 1,128 s each on 16 vCPUs (AMD EPYC).", "ωB97X-D3(BJ) saddle search and vibrations, and single points in four functionals, in PySCF (24 atoms): 3,320 s on 16 vCPUs (AMD EPYC).", "ωB97X-D3(BJ) relaxation of a complex, its vibrations, and single points in four functionals, in PySCF (24 atoms): 3,600 s on 16 vCPUs (Intel Xeon)."]}